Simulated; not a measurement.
{"formula": "Al2TeO6", "space_group": "P321", "property": "Bader charges", "method": {"name": "r²SCAN, with Bader's analysis of the density", "program": "our DFT code", "known_error": "In our tests on over 100 crystals, our DFT code's and VASP's mean charges of an element differed by 0.01 e in the median, and by about 0.3 e at most, in perchlorates, where our DFT code's match a calculation with all the electrons."}, "notes": ["A Bader charge is not an oxidation state: in a salt it's usually smaller, and in an alloy it also counts how the atoms share the space.", "Our own script averages the atoms' charges, and gives any maximum of the density on a bond between two like atoms of a non-metal or metalloid to those atoms.", "The values leave out spin–orbit coupling.", "The remaining notes are on the crystal's structure and ground state.", "The gap in r²SCAN is typically 20 to 30% too narrow, by our tests."], "values": {"mean_charges_e": {"Al": 2.6, "Te": 3.5, "O": -1.45}, "mean_basin_volumes_Å3": {"Al": 3.3, "Te": 8.1, "O": 12.0}}, "structure": {"cell": {"a": 8.297, "c": 4.35}, "sites": [["Al", "3e", 0.3576, 0, 0], ["Al", "3f", 0.6928, 0, 0.5], ["Te", "1a", 0, 0, 0], ["Te", "2d", "1/3", "2/3", 0.4903], ["O", "6g", 0.1028, 0.2245, 0.2329], ["O", "6g", 0.1092, 0.5703, 0.2541], ["O", "6g", 0.2174, 0.4418, 0.7274]], "relaxed_in": "r²SCAN", "starting_structure": "a guess, made by putting other elements into another crystal's structure, and relaxing or resizing it with learned potentials"}, "ground_state": {"method": "r²SCAN", "program": "our DFT code", "energy_above_hull_meV_per_atom": 66, "magnetic_order": "none"}, "notes_on_the_results": {"notes": ["The remaining notes are on the crystal's structure and ground state.", "The crystal lies 66 meV per atom above another structure of this formula, one built by analogy with a form of Ga₂TeO₆, in space group P4_2/mnm."]}, "run_times": {"this_property": ["Our DFT code, r²SCAN single point with Bader charges (27 atoms, 180 k-points): 48 s on 4 vCPUs (AMD EPYC)."]}}